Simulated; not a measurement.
{"formula": "Zr2Rh5Ir", "space_group": "Pbam", "property": "Bader charges", "method": {"name": "r²SCAN, with Bader's analysis of the density", "program": "our DFT code", "known_error": "In our tests on over 100 crystals, our DFT code's and VASP's mean charges of an element differed by 0.01 e in the median, and by about 0.3 e at most, in perchlorates, where our DFT code's match a calculation with all the electrons."}, "notes": ["A Bader charge is not an oxidation state: in a salt it's usually smaller, and in an alloy it also counts how the atoms share the space.", "Our own script averages the atoms' charges, and gives any maximum of the density on a bond between two like atoms of a non-metal or metalloid to those atoms.", "Electrons between the atoms, as in an electride, count as an atom's unless the density has a maximum there.", "The values leave out spin–orbit coupling."], "values": {"mean_charges_e": {"Zr": 1.77, "Rh": -0.54, "Ir": -0.82}, "mean_basin_volumes_Å3": {"Zr": 11.6, "Rh": 16.1, "Ir": 18.1}}, "structure": {"cell": {"a": 5.564, "b": 11.128, "c": 3.934}, "sites": [["Zr", "4g", 0.2483, 0.1257, 0], ["Rh", "2b", 0, 0, 0.5], ["Rh", "4g", 0.2487, 0.3761, 0], ["Rh", "4h", 0.0015, 0.7488, 0.5], ["Ir", "2d", 0, 0.5, 0.5]], "relaxed_in": "r²SCAN", "starting_structure": "a guess, made by putting other elements into another crystal's structure, and relaxing or resizing it with learned potentials"}, "ground_state": {"method": "r²SCAN", "program": "our DFT code", "energy_above_hull_meV_per_atom": 0, "magnetic_order": "none"}, "run_times": {"this_property": ["Our DFT code, r²SCAN single point with Bader charges (16 atoms, 378 k-points): 15 s on 16 vCPUs (AMD EPYC)."]}}